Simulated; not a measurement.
{"subject": "Segregation of Si to the Σ3 (111)[1-10] symmetric tilt boundary of Al (fcc)", "series": ["Guests at the Σ3 (111)[1-10] symmetric tilt boundary of Al (fcc), in which the guest changes", "Si at the grain boundaries of Al (fcc), in which the boundary changes", "Si at the Σ3 (111)[1-10] symmetric tilt boundary of fcc metals, in which the host changes"], "method": "Plane-wave PAW r²SCAN, at a cutoff of 300 eV, with no spin–orbit coupling, zero-point energy or entropy. The periodic cell has 144 sites and one guest for every 0.83 nm² of the boundary, 9.8 Å from its images. Its size is fixed, and its second boundary, whose atoms are held, is 13.9 Å away. The learned potential PET-MAD proposed forms at the boundary from 33 starts. r²SCAN relaxed 3 of those forms, mostly the likeliest to be lowest. The perfect crystal, in a cell of 256 sites, was searched likewise. The starts had the guest both on sites and in holes, and an atom that it replaces goes to the perfect crystal. A guest beside a vacancy wasn't tried, and a large one may lie lower there. Relaxations ran to 0.015 eV/Å, looser than the program's default, on 6 k-points with a Gaussian smearing of 0.25 eV. Each energy is a single point on 24 k-points, at a smearing of 0.15 eV, with a search for lower electronic states, extrapolated to no smearing. In those the program solves a few k-points and interpolates to the rest, which isn't its default, and the search's trials take a coarser mesh. The other cells' meshes are about as dense. The other methods are such single points on r²SCAN's lowest structures, scaled to their own volume of Al: PBEsol (300 eV, lengths × 1.0048) and RPBE (300 eV, lengths × 1.0177). Neighbours are an element's atoms up to 1.25 times as far as its nearest. A Bader charge is left out where the program warned that the basins are ill-defined. A segregation energy is a form's energy less that of the guest's lowest form in the perfect crystal, so a negative one means that the boundary binds it. Whether the guest would dissolve or precipitate isn't tested.", "known_errors": "In our tests on 14 cases in metals, twice the area moved the lowest segregation energy by 0.04 eV on average (6% of the mean size, and at most 0.20 eV), and the change in the work of separation by 0.05 eV on average (5% of the mean size, and at most 0.39 eV). Harder searches on other potentials found a form over 0.05 eV lower, in the bulk or at the boundary, in none of 40 random cases, and on the faces in 1 of 40.", "lab_check": "This sort missed its lab check, of segregation energies in metals. Differences between guests' enthalpies in one metal were off by 0.43 eV, or 139% of their measured size. The median of three of our higher-energy boundaries stood for a polycrystal. Ours is the lowest site's energy at 0 K, while a measurement is made hot, and averages over many sites.", "clean_boundary": {"method": "r²SCAN", "crystal": "fcc", "sigma": 3, "disorientation_deg": 60.0, "energy_J_m2": 0.067, "excess_volume_A": 0.03, "work_of_separation_J_m2": 1.82, "roomiest_hole_radius_A": 2.0, "roomiest_hole_radius_in_the_bulk_A": 2.0, "repeat_in_coincidence_cells": 1, "found_by": "A search of 4,520 trials on interatomic potentials, ranked by the learned PET-MAD, varied the grains' slide, the boundary's number of atoms and its repeat, at the crystal's composition. r²SCAN relaxed the lowest candidates, and this is the lowest of those that ended soundly, or the simplest that ties with it."}, "in_the_perfect_crystal": [{"form": "in place of Al", "r²SCAN": {"site_without_the_guest": {"neighbours": "12 Al at a mean 2.82 Å", "Voronoi_volume_A3": 15.9}, "guest_to_neighbours_A": {"Al": [2.81, 2.81, 2.81, 2.81, 2.81, 2.81, 2.81, 2.81, 2.81, 2.81, 2.81, 2.81]}, "guest_Voronoi_volume_A3": 15.7, "largest_move_of_the_host_A": 0.02, "guest_Bader_charge_e": -1.62}}], "at_the_boundary": [{"form": "in place of Al, on the plane", "such_places_per_nm2": 14.47, "r²SCAN": {"site_without_the_guest": {"neighbours": "12 Al at a mean 2.83 Å", "Voronoi_volume_A3": 16.1}, "guest_to_neighbours_A": {"Al": [2.81, 2.81, 2.81, 2.81, 2.81, 2.81, 2.82, 2.82, 2.82, 2.82, 2.83, 2.83]}, "guest_Voronoi_volume_A3": 15.8, "largest_move_of_the_host_A": 0.03, "segregation_energy_eV": -0.04}}, {"form": "in place of Al, 2.3 Å from the plane", "such_places_per_nm2": 28.94, "r²SCAN": {"site_without_the_guest": {"neighbours": "12 Al at a mean 2.82 Å", "Voronoi_volume_A3": 16.0}, "guest_to_neighbours_A": {"Al": [2.77, 2.78, 2.78, 2.81, 2.81, 2.81, 2.81, 2.81, 2.81, 2.84, 2.85, 2.85]}, "guest_Voronoi_volume_A3": 15.7, "largest_move_of_the_host_A": 0.04, "segregation_energy_eV": 0.01}}], "lowest_form": {"segregation_energy_eV": {"r²SCAN": -0.04, "PBEsol": -0.02, "RPBE": -0.02}, "agreement": "In r²SCAN, PBEsol and RPBE the value is within 0.05 eV of zero."}, "cohesion": {"method": "The cell is parted at the weakest cut that was found for the clean boundary (others may be as weak) by 13 Å of vacuum, with a dipole correction, and relaxed. The change in the work of separation is the guest's energy on the faces less that in its lowest form at the boundary (Rice and Wang's measure), so a positive one strengthens it and a negative one embrittles it. This is ideal brittle parting, with no plasticity, and it matters only as far as the guest gathers there. r²SCAN relaxed 4 of the potential's forms on the faces.", "lab_check": "This sort passed its lab check, of the sign of a guest's effect on cohesion in metals. Most of those measurements are loose, and the size of the change is unchecked.", "with_the_guest_in_its_lowest_form_on_or_just_under_either_face": {"form": "in place of Al, 0.3 Å beneath the outermost plane of a face, though open to the vacuum", "r²SCAN": {"site_without_the_guest": {"neighbours": "9 Al at a mean 2.83 Å"}, "guest_off_that_site_A": 0.34, "guest_to_neighbours_A": {"Al": [2.74, 2.74, 2.74, 2.81, 2.81, 2.81, 2.81, 2.81, 2.81]}, "largest_move_of_the_host_A": 0.21, "change_in_work_function_eV": 0.02, "segregation_energy_eV": -0.14}, "change_in_work_of_separation_eV_per_guest": {"r²SCAN": -0.1, "PBEsol": -0.04, "RPBE": -0.07}, "at_this_coverage": {"r²SCAN": {"J_m2": -0.02, "percent_of_the_clean_work": -1.1}}, "agreement": "In r²SCAN and RPBE it lowers the work of separation of the boundary. In PBEsol the value is within 0.05 eV of zero. They span 0.06 eV, or 60% of the largest."}, "with_the_guest_left_where_that_cut_finds_it": "the same form"}, "structure": {"about": "The lowest form at the boundary, relaxed in r²SCAN, in Å, from the guest outwards. The boundary is normal to z.", "cell": [[8.474, 4.892, 0.0], [-8.474, 4.892, 0.0], [0.0, 0.0, 27.727]], "atoms": "Si 0.00 0.00 0.00; Al 2.81 0.00 0.00; Al 1.40 2.43 0.00; Al 1.40 -2.43 0.00; Al -1.41 2.43 0.00; Al -1.41 -2.43 0.00; Al -2.81 0.00 0.00; Al 1.41 0.81 2.30; Al 0.00 -1.63 2.30; Al -1.41 0.81 2.30; Al 1.40 0.81 -2.31; Al -1.41 0.81 -2.31; Al 0.00 -1.63 -2.31; Al 2.82 -1.63 2.31; Al 0.00 3.26 2.31; Al -2.82 -1.63 2.31; Al 2.82 -1.63 -2.32; Al 0.00 3.26 -2.32; Al -2.83 -1.63 -2.32; Al 1.40 -0.82 4.61; Al -0.01 1.63 4.61; Al 4.24 -2.45 0.00; Al 4.24 2.45 0.00; Al 0.00 4.89 0.00; Al -1.42 -0.82 4.61; Al 4.24 0.82 2.31; Al 2.82 3.26 2.31; Al 4.23 0.81 -2.32; Al 2.82 3.26 -2.32; Al -4.24 0.82 2.31; Al -0.01 1.62 -4.62; Al 1.40 -0.82 -4.62; Al -4.24 0.81 -2.32; Al -1.42 -0.82 -4.62; Al 2.82 1.63 4.61; Al -0.01 -3.26 4.61; Al 2.81 1.62 -4.62; Al -2.83 1.63 4.61; Al 5.65 0.00 0.00; Al -5.65 0.00 0.00; Al -2.83 1.62 -4.62; Al -0.01 -3.27 -4.62; Al 4.23 -0.82 4.61; Al 1.41 4.07 4.61; Al 2.82 -3.26 4.61; Al -1.42 4.07 4.61; Al 5.64 -1.63 2.31; Al 4.23 -0.82 -4.62; Al 1.40 4.07 -4.62; Al 5.64 -1.63 -2.32; Al -4.24 -0.82 4.61; Al -1.42 4.07 -4.62; Al 2.81 -3.27 -4.62; Al -4.25 -0.82 -4.62; Al -0.01 0.00 6.92; Al -0.01 -0.01 -6.94; Al 5.64 1.63 4.61; Al 2.81 -0.01 6.92; Al 1.40 2.44 6.92; Al 5.64 1.62 -4.62; Al 7.06 0.81 2.31; Al 1.40 -2.45 6.92; Al -1.42 2.44 6.92; Al 7.06 0.81 -2.32; Al -1.42 -2.45 6.92; Al -2.83 0.00 6.92; Al -7.06 0.81 2.31; Al -7.07 0.81 -2.32; Al 2.82 -0.01 -6.93; Al 1.40 2.44 -6.93; Al -1.42 2.44 -6.93; Al 1.40 -2.45 -6.93; Al -2.83 0.00 -6.93; Al -1.42 -2.45 -6.93; Al 4.23 2.44 6.92; Al 4.23 -2.45 6.92; Al 4.23 2.44 -6.93; Al -4.25 2.44 -6.93; Al 5.64 -0.01 6.92; Al 5.64 -0.01 -6.93; Al -5.66 0.00 6.92; Al -5.66 0.00 -6.93; Al 1.40 0.81 9.23; Al -0.01 -1.64 9.23; Al -1.43 0.81 9.23; Al 1.40 0.81 -9.25; Al -0.01 -1.64 -9.25; Al -1.42 0.81 -9.25; Al 2.81 -1.64 9.23; Al -0.01 3.26 9.23; Al -2.84 -1.64 9.23; Al 2.82 -1.64 -9.24; Al -0.01 3.26 -9.24; Al -2.83 -1.64 -9.24; Al 4.22 0.81 9.23; Al 2.81 3.26 9.23; Al 1.40 -4.08 9.23; Al -4.25 0.81 9.23; Al 4.23 0.81 -9.25; Al 2.81 3.26 -9.25; Al -4.25 0.81 -9.25; Al 8.46 0.00 6.92; Al 5.64 -1.64 9.23; Al 8.46 0.00 -6.93; Al 5.64 -1.64 -9.25; Al 7.05 0.81 9.23; Al -0.02 1.62 11.53; Al 1.40 -0.83 11.53; Al -1.43 -0.82 11.53; Al 7.05 0.81 -9.25; Al -0.02 1.62 -11.55; Al 1.40 -0.82 -11.55; Al -1.43 -0.82 -11.55; Al -7.07 0.81 -9.25; Al 2.81 1.62 11.53; Al -0.02 -3.27 11.53; Al -2.84 1.62 11.53; Al 2.81 1.62 -11.55; Al -0.02 -3.27 -11.55; Al -2.84 1.62 -11.55; Al 4.22 -0.83 11.53; Al 1.39 4.07 11.53; Al 2.81 -3.27 11.53; Al -4.25 -0.82 11.53; Al 4.22 -0.82 -11.55; Al 1.40 4.07 -11.55; Al -4.25 -0.82 -11.55; Al 5.63 1.62 11.53; Al 5.63 1.62 -11.55; Al -5.66 1.62 -11.55; Al 7.04 -0.82 11.53; Al 7.05 -0.82 -11.55; Al -0.02 -0.01 13.85; Al 1.39 2.44 13.85; Al 2.81 -0.01 13.85; Al 1.39 -2.46 13.85; Al -1.43 2.44 13.85; Al -1.43 -2.46 13.85; Al -2.84 -0.01 13.85; Al 4.22 2.44 13.85; Al -4.26 2.44 13.85; Al 5.63 -0.01 13.85; Al -5.67 -0.01 13.85; Al 8.46 -0.01 13.85"}, "run_times": ["relaxations with the learned potential PET-MAD, which propose the guest's sites, 3 runs (144 to 256 atoms): 88 to 331 s each on 16 vCPUs (AMD EPYC, Intel Xeon).", "r²SCAN relaxation, 16 runs (144 to 257 atoms): 44 to 328 s each on 8 vCPUs (AMD EPYC, Intel Xeon).", "r²SCAN single point, with a search for lower electronic states, in the DFT code (256 atoms): 177 s on 32 vCPUs (Intel Xeon).", "r²SCAN single point, with a search for lower electronic states, in the DFT code, 4 runs (144 to 256 atoms): 16 to 20 s each on one H100.", "PBEsol stresses of the perfect crystal, for its lattice, in the DFT code (1 atoms): 4 s on 16 vCPUs (AMD EPYC).", "PBEsol single point, with a search for lower electronic states, in the DFT code, 4 runs (144 to 256 atoms): 13 to 16 s each on one H100.", "RPBE stresses of the perfect crystal, for its lattice, in the DFT code (1 atoms): 4 s on 16 vCPUs (AMD EPYC).", "RPBE single point, with a search for lower electronic states, in the DFT code, 4 runs (144 to 256 atoms): 14 to 16 s each on one H100.", "r²SCAN single point, with a search for lower electronic states, in the DFT code, 3 runs (144 atoms): 83 to 107 s each on 16 vCPUs (AMD EPYC, Intel Xeon).", "PBEsol single point, with a search for lower electronic states, in the DFT code, 2 runs (144 atoms): 105 to 150 s each on 16 vCPUs (AMD EPYC, Intel Xeon).", "RPBE single point, with a search for lower electronic states, in the DFT code, 2 runs (144 atoms): 113 to 114 s each on 16 vCPUs (AMD EPYC, Intel Xeon)."]}